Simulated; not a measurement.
{"material": "P4/nmm ZrSiS(001) on Pm-3m CsHgF₃(100)", "family": "metals on semiconductors and insulators", "design": {"substrate": "CsHgF3", "film": "ZrSiS", "fit": 1}, "method": "One abrupt interface between two stoichiometric slabs in vacuum, at 0 K, with the film strained to the substrate. Indices are on the axes of each space group's standard setting. Each crystal was relaxed beforehand in r²SCAN+rVV10 in VASP. The learned potential PET-MAD ranked its faces and endings, and with D3 chose the arrangement, and but for magnetic metals and some other magnets set the film's thinning and inner displacements and each slab's far face, which DFT holds as they are. r²SCAN+rVV10 in our DFT code (PAW, 480 eV, dipole correction) relaxed up to 6 Å on each side of the interface, and the same atoms of each slab alone, for up to three pairs of endings. The values are those of the pair with the highest work of separation less the cost of its two cuts, which is the potential's less what the bare slabs gain in DFT. Band edges are those of the unstrained bulk crystals in HSE06, plus any spin–orbit shift from r²SCAN in VASP, lined up by the atoms' potentials in each slab's middle, and followed to the interface along any field there.", "check_against_measurements": {"summary": "The barriers were compared with published measurements on 249 pairs, whatever face was measured and with a pair's two barriers related by its measured gap, and were 0.45 eV off for electrons and 0.53 for holes (root mean square), with the largest misses on wide gaps. Their differences between two substrates under one metal beat predicting none, though for electrons only narrowly without the gaps of over 5 eV, but those between two metals on one substrate didn't: they were 0.44 eV off against 0.38, though 70% of those measured at 0.2 eV or more had the right sign. The works were compared with those of 62 pairs, mostly from liquid drops on ceramics or glass and then raised by 28% (the median by which the solid metals' calculated surface energies exceed their liquids' measured surface tensions), and were 0.76 J/m² too high on average, most of all on nitrides, SiC and diamond, and their differences were worse than predicting none (1.04 against 0.54 J/m²). The dipole is unchecked. Where two metals' barriers were calculated to differ by 0.65 eV or more, the measured difference was typically a third of that, so a ranking of metals is the calculation's, and may not hold in real contacts. The 25 electron barriers that were calculated at 0.6 eV or less, with 1.5 eV or more for holes, were 0.5 eV too low on average. About a fifth of the library was added after this comparison: most of its magnets, ordered alloys and semimetals, every crystal of over 24 atoms, and those with Pr, Nd or a noble gas. Eleven electron barriers with those metals, seven of them Cr's, were then 0.77 eV off, or 0.43 without Cr on BN, which was 2.2 eV too low. Three more were stopped unfinished.", "properties": {"electron barrier": {"bar": "missed, with an error in a change of substrate of 0.63 eV, against a bar of 0.40 and 1.31 for predicting no change", "least_change_taken_as_resolved": "0.65 eV"}, "hole barrier": {"bar": "missed, with an error in a change of substrate of 0.80 eV, against a bar of 0.40 and 1.71 for predicting no change", "least_change_taken_as_resolved": "0.8 eV"}}, "failed": {"a barrier's change between two metals on one substrate": "an error of 0.44 eV, against a bar of 0.40 and 0.38 for predicting no change", "work of separation": "an error in a change of 1.04 J/m², against a bar of 0.45 and 0.54 for predicting no change"}}, "known_limit": "Against measurements of liquid metals on crystals with a gap, this method's works of separation did worse than predicting no change. They are those of ideal, clean faces, and can be many times the measured ones, above all on diamond, SiC and nitrides.", "warnings": ["Nothing tests how far the two crystals would react in time, or whether this interface could be grown. Other faces, endings or oxygen contents can give very different values."], "caution": "Some of these results are doubtful; see the notes after them.", "substrate": {"formula": "CsHgF3", "space_group": "Pm-3m", "lattice_lengths_A": [4.573, 4.573, 4.573], "face": "(100)", "cells_in_the_ending": 1, "outer_planes_before_relaxing": "HgF₂, CsF at 2.3 Å", "on_the_relaxed_bare_face": "each element's outermost atom lies at a depth of 0.0 Å for Hg, 0.0 Å for F and 2.3 Å for Cs", "hse06_gap_eV": 2.33, "r2scan_rvv10_gap_without_spin_orbit_coupling_eV": 1.19, "spin_orbit_coupling_included": true, "bare_ionisation_energy_eV": 6.97, "bare_electron_affinity_eV": 4.64}, "film": {"formula": "ZrSiS", "space_group": "P4/nmm", "lattice_lengths_A": [3.544, 3.544, 8.116], "face": "(001)", "cells_in_the_ending": 1, "outer_planes_before_relaxing": "S, Zr at 0.9 Å", "on_the_relaxed_bare_face": "each element's outermost atom lies at a depth of 0.0 Å for S, 1.0 Å for Zr and 3.1 Å for Si", "note": "The lattice lengths are the unstrained crystal's, and the bare levels the strained film's.", "bare_work_function_eV": 4.95}, "fit": "8 cells of ZrSiS(001) on 5 of CsHgF₃(100), with [1-10] along [012], in 104.5 Å² and 221 atoms; the film is strained by +2.0% and +2.0% in the plane and −1.2% along its normal", "values": {"electron_barrier_eV": 0.11, "hole_barrier_eV": 2.22, "work_of_separation_J_per_m2": 1.23, "shortest_distance_across_A": 2.04, "interface_dipole_eV": 0.2}, "standard_errors": {"electron_barrier_eV": 0.2, "hole_barrier_eV": 0.2, "interface_dipole_eV": 0.2}, "definitions": {"electron_barrier_eV": "The substrate's conduction edge less the Fermi level.", "hole_barrier_eV": "The Fermi level less the substrate's valence edge.", "work_of_separation_J_per_m2": "The energy to part the interface into two relaxed slabs, with the film still strained.", "shortest_distance_across_A": "The shortest distance between an atom of the substrate and one of the film.", "interface_dipole_eV": "How far joining raises the film's levels against the substrate's, from where a common vacuum level puts them.", "standard_errors": "Rough allowances for tied endings, a field in a slab, charge in r²SCAN's bands or a semimetal's gap on the k-mesh. They aren't statistical, and leave out the method's own error."}, "search": ["the learned potential PET-MAD, with D3's dispersion, relaxed 32 placings of 2 pairs of endings, and has a work of separation of 1.17 J/m² for this one", "CsHgF₃ ends, before relaxing and in one cell of its face, in HgF₂, CsF at 2.3 Å", "ZrSiS ends, before relaxing and in one cell of its face, in S, Zr at 0.9 Å"], "other_endings": ["in the same DFT with CsHgF₃ ending in CsF, HgF₂ at 2.3 Å, which ranks 1.01 J/m² behind: electron barrier 1.01 eV, hole barrier 1.32 eV, dipole +0.30 eV and work of separation 0.22 J/m², with a bare ionisation energy of 5.97 eV for CsHgF₃ and S–F nearest across (its joined cell's furthest atom, of Cs, moved 0.41 Å)"], "bonding": "shortest distance across 2.04 Å (Zr–F, the film's atom first); contacts within 1.17 times their covalent radii and 0.7 Å of both atoms' shortest: Zr–F 4.8 per nm² at 2.04–2.09 Å, S–Hg 3.8 per nm² at 2.37–2.69 Å, Zr–Hg 1.0 per nm² at 2.98 Å", "structure": {"cell_A": [[4.573, 9.145, 0.0], [-9.145, 4.573, 0.0], [0.0, 0.0, 50.4]], "symbols": "Cs F Hg F F Cs F Hg F F Cs F Hg F F Cs F Hg F F Cs F Hg F F Cs F Hg F F Cs F Hg F F Cs F Hg F F Cs F Hg F F Cs F Hg F F Cs F Hg F F Cs F Hg F F Cs F Hg F F Cs F Hg F F Cs F Hg F F Cs F Hg F F Cs F Hg F F Cs F Hg F F Cs F Hg F F Cs F Hg F F Cs F Hg F F Cs F Hg F F Cs F Hg F F Cs F Hg F F Cs F Hg F F S Zr Si Si Zr S S Zr Si Si Zr S S Zr Si Si Zr S S Zr Si Si Zr S S Zr Si Si Zr S S Zr Si Si Zr S S Zr Si Si Zr S S Zr Si Si Zr S S Zr Si Si Zr S S Zr Si Si Zr S S Zr Si Si Zr S S Zr Si Si Zr S S Zr Si Si Zr S S Zr Si Si Zr S S Zr Si Si Zr S S Zr Si Si Zr S", "substrate_atoms": 125, "positions_from_the_learned_potential_A": [[-4.58, 4.57, 6.95], [-2.29, 6.86, 6.73], [-2.29, 6.86, 8.98], [-4.58, 6.85, 9.03], [-2.29, 4.57, 9.03], [-4.58, 4.57, 11.32], [-2.29, 6.86, 11.27], [-2.29, 6.86, 13.56], [-4.57, 6.86, 13.56], [-2.29, 4.57, 13.56], [-4.57, 4.57, 15.84], [-2.29, 6.86, 15.84], [-2.29, 6.86, 18.13], [-4.57, 6.86, 18.13], [-2.29, 4.57, 18.13], [-4.57, 4.57, 20.42], [-2.29, 6.86, 20.42], [-2.29, 6.86, 22.7], [-4.57, 6.86, 22.7], [-2.29, 4.57, 22.7], [-4.49, 4.52, 24.89], [-2.3, 7.08, 25.35], [-2.29, 7.39, 27.38], [-4.46, 8.79, 28.28], [-3.51, 5.34, 28.29], [-4.58, 9.14, 6.95], [-2.29, 11.43, 6.73], [-2.29, 11.43, 8.98], [-4.58, 11.42, 9.03], [-2.29, 9.15, 9.03], [-4.58, 9.14, 11.32], [-2.29, 11.43, 11.27], [-2.29, 11.43, 13.56], [-4.57, 11.43, 13.56], [-2.29, 9.15, 13.56], [-4.57, 9.15, 15.84], [-2.29, 11.43, 15.84], [-2.29, 11.43, 18.13], [-4.57, 11.43, 18.13], [-2.29, 9.15, 18.13], [-4.57, 9.15, 20.42], [-2.29, 11.43, 20.42], [-2.29, 11.43, 22.7], [-4.57, 11.43, 22.7], [-2.29, 9.15, 22.7], [-4.67, 9.2, 24.79], [-2.35, 11.22, 24.91], [-2.33, 11.37, 27.17], [-4.48, 11.47, 26.7], [-1.12, 9.66, 28.35], [4.57, 9.14, 6.95], [-6.87, 6.86, 6.73], [-6.86, 6.86, 8.98], [-0.0, 2.27, 9.03], [-6.87, 4.57, 9.03], [4.57, 9.14, 11.32], [-6.86, 6.86, 11.27], [-6.86, 6.86, 13.56], [0.0, 2.29, 13.56], [-6.86, 4.57, 13.56], [0.0, 0.0, 15.84], [-6.86, 6.86, 15.84], [-6.86, 6.86, 18.13], [0.0, 2.29, 18.13], [-6.86, 4.57, 18.13], [0.0, 0.0, 20.42], [-6.86, 6.86, 20.42], [-6.86, 6.86, 22.7], [0.0, 2.29, 22.7], [-6.86, 4.57, 22.7], [-0.02, 0.05, 24.89], [-6.51, 6.61, 25.18], [-6.85, 6.97, 27.37], [0.18, 2.29, 26.82], [-6.82, 4.34, 28.3], [-0.01, 4.57, 6.95], [2.28, 6.86, 6.73], [2.28, 6.86, 8.98], [-0.0, 6.85, 9.03], [2.28, 4.57, 9.03], [-0.0, 4.57, 11.32], [2.28, 6.86, 11.27], [2.29, 6.86, 13.56], [0.0, 6.86, 13.56], [2.29, 4.57, 13.56], [0.0, 4.57, 15.84], [2.29, 6.86, 15.84], [2.29, 6.86, 18.13], [0.0, 6.86, 18.13], [2.29, 4.57, 18.13], [0.0, 4.57, 20.42], [2.29, 6.86, 20.42], [2.29, 6.86, 22.7], [0.0, 6.86, 22.7], [2.29, 4.57, 22.7], [-0.07, 4.51, 24.93], [2.03, 6.75, 24.96], [2.44, 6.7, 27.27], [-0.0, 6.55, 28.29], [2.23, 4.54, 26.63], [-0.01, 9.14, 6.95], [-2.29, 2.29, 6.73], [-2.29, 2.29, 8.98], [-0.0, 11.42, 9.03], [2.28, 9.15, 9.03], [-0.0, 9.14, 11.32], [-2.29, 2.28, 11.27], [-2.29, 2.29, 13.56], [-0.0, 11.43, 13.56], [2.29, 9.15, 13.56], [0.0, 9.15, 15.84], [-2.29, 2.29, 15.84], [-2.29, 2.29, 18.13], [-0.0, 11.43, 18.13], [2.29, 9.15, 18.13], [0.0, 9.15, 20.42], [-2.29, 2.29, 20.42], [-2.29, 2.29, 22.7], [-0.0, 11.43, 22.7], [2.29, 9.15, 22.7], [0.12, 9.21, 24.86], [-2.29, 2.35, 25.12], [-2.33, 2.04, 27.48], [-0.23, 11.54, 26.68], [2.3, 8.82, 26.8], [3.44, 7.65, 43.67], [0.01, 0.8, 42.75], [2.87, 9.36, 40.6], [-3.99, 12.8, 40.6], [3.44, 7.65, 38.46], [0.01, 0.79, 37.6], [3.44, 7.65, 35.64], [0.01, 0.79, 34.78], [2.87, 9.38, 32.66], [-3.97, 12.81, 32.64], [3.45, 7.71, 30.53], [-0.04, 0.81, 29.61], [1.15, 3.08, 43.67], [2.3, 5.37, 42.75], [0.58, 4.79, 40.6], [-6.28, 8.22, 40.6], [1.16, 3.08, 38.46], [2.3, 5.36, 37.6], [1.16, 3.08, 35.64], [2.3, 5.37, 34.78], [0.58, 4.81, 32.63], [-6.28, 8.24, 32.61], [1.07, 3.08, 30.51], [2.32, 5.44, 29.58], [-4.56, 8.8, 43.67], [-3.42, 11.08, 42.75], [-5.14, 10.51, 40.6], [-2.85, 9.37, 40.6], [-4.56, 8.79, 38.46], [-3.42, 11.08, 37.6], [-4.56, 8.8, 35.64], [-3.42, 11.08, 34.78], [-5.13, 10.51, 32.63], [-2.85, 9.37, 32.61], [-4.58, 8.85, 30.33], [-3.43, 11.14, 29.61], [-1.13, 9.94, 43.67], [-4.56, 3.08, 42.75], [-1.71, 11.65, 40.6], [0.58, 10.51, 40.6], [-1.13, 9.94, 38.46], [-4.56, 3.08, 37.6], [-1.13, 9.94, 35.64], [-4.56, 3.08, 34.78], [-1.7, 11.66, 32.62], [0.59, 10.51, 32.65], [-1.07, 9.94, 30.4], [-4.55, 3.01, 29.64], [-6.85, 4.22, 43.67], [-5.7, 6.51, 42.75], [-7.42, 5.94, 40.6], [-5.13, 4.8, 40.6], [-6.85, 4.22, 38.46], [-5.7, 6.51, 37.6], [-6.85, 4.22, 35.64], [-5.7, 6.51, 34.78], [-7.42, 5.94, 32.63], [-5.14, 4.8, 32.6], [-6.87, 4.25, 30.38], [-5.84, 6.61, 29.57], [-3.42, 5.37, 43.67], [-2.28, 7.65, 42.75], [-3.99, 7.08, 40.6], [-1.7, 5.94, 40.6], [-3.42, 5.36, 38.46], [-2.27, 7.65, 37.6], [-3.42, 5.37, 35.64], [-2.27, 7.65, 34.78], [-4.0, 7.08, 32.58], [-1.71, 5.92, 32.61], [-3.42, 5.25, 30.33], [-2.29, 7.58, 29.71], [0.01, 6.51, 43.67], [1.15, 8.8, 42.75], [-0.56, 8.22, 40.6], [1.72, 7.08, 40.6], [0.01, 6.51, 38.46], [1.16, 8.79, 37.6], [0.01, 6.51, 35.64], [1.16, 8.8, 34.78], [-0.55, 8.22, 32.62], [1.73, 7.08, 32.64], [0.05, 6.5, 30.38], [1.26, 8.79, 29.67], [-2.28, 1.94, 43.67], [-1.13, 4.22, 42.75], [-2.85, 3.65, 40.6], [-0.56, 2.51, 40.6], [-2.27, 1.93, 38.46], [-1.13, 4.22, 37.6], [-2.27, 1.94, 35.64], [-1.13, 4.22, 34.78], [-2.85, 3.65, 32.63], [-0.57, 2.51, 32.65], [-2.28, 1.93, 30.46], [-1.09, 4.15, 29.56]], "relaxed_positions_A": [[-4.58, 4.57, 6.95], [-2.29, 6.86, 6.73], [-2.29, 6.86, 8.98], [-4.58, 6.85, 9.03], [-2.29, 4.57, 9.03], [-4.58, 4.57, 11.32], [-2.29, 6.86, 11.27], [-2.29, 6.86, 13.56], [-4.57, 6.86, 13.56], [-2.29, 4.57, 13.56], [-4.57, 4.57, 15.84], [-2.29, 6.86, 15.84], [-2.29, 6.86, 18.13], [-4.57, 6.86, 18.13], [-2.29, 4.57, 18.13], [-4.57, 4.57, 20.42], [-2.29, 6.86, 20.42], [-2.29, 6.86, 22.7], [-4.57, 6.86, 22.7], [-2.29, 4.57, 22.7], [-4.46, 4.52, 24.89], [-2.29, 7.06, 25.33], [-2.29, 7.4, 27.36], [-4.47, 8.8, 28.28], [-3.49, 5.37, 28.28], [-4.58, 9.14, 6.95], [-2.29, 11.43, 6.73], [-2.29, 11.43, 8.98], [-4.58, 11.42, 9.03], [-2.29, 9.15, 9.03], [-4.58, 9.14, 11.32], [-2.29, 11.43, 11.27], [-2.29, 11.43, 13.56], [-4.57, 11.43, 13.56], [-2.29, 9.15, 13.56], [-4.57, 9.15, 15.84], [-2.29, 11.43, 15.84], [-2.29, 11.43, 18.13], [-4.57, 11.43, 18.13], [-2.29, 9.15, 18.13], [-4.57, 9.15, 20.42], [-2.29, 11.43, 20.42], [-2.29, 11.43, 22.7], [-4.57, 11.43, 22.7], [-2.29, 9.15, 22.7], [-4.66, 9.19, 24.78], [-2.41, 11.2, 24.87], [-2.39, 11.37, 27.15], [-4.51, 11.45, 26.68], [-1.12, 9.69, 28.35], [4.57, 9.14, 6.95], [-6.87, 6.86, 6.73], [-6.86, 6.86, 8.98], [-0.0, 2.27, 9.03], [-6.87, 4.57, 9.03], [4.57, 9.14, 11.32], [-6.86, 6.86, 11.27], [-6.86, 6.86, 13.56], [0.0, 2.29, 13.56], [-6.86, 4.57, 13.56], [0.0, 0.0, 15.84], [-6.86, 6.86, 15.84], [-6.86, 6.86, 18.13], [0.0, 2.29, 18.13], [-6.86, 4.57, 18.13], [0.0, 0.0, 20.42], [-6.86, 6.86, 20.42], [-6.86, 6.86, 22.7], [0.0, 2.29, 22.7], [-6.86, 4.57, 22.7], [-0.03, 0.05, 24.9], [-6.48, 6.62, 25.1], [-6.73, 6.9, 27.33], [0.32, 2.28, 26.75], [-6.85, 4.35, 28.3], [-0.01, 4.57, 6.95], [2.28, 6.86, 6.73], [2.28, 6.86, 8.98], [-0.0, 6.85, 9.03], [2.28, 4.57, 9.03], [-0.0, 4.57, 11.32], [2.28, 6.86, 11.27], [2.29, 6.86, 13.56], [0.0, 6.86, 13.56], [2.29, 4.57, 13.56], [0.0, 4.57, 15.84], [2.29, 6.86, 15.84], [2.29, 6.86, 18.13], [0.0, 6.86, 18.13], [2.29, 4.57, 18.13], [0.0, 4.57, 20.42], [2.29, 6.86, 20.42], [2.29, 6.86, 22.7], [0.0, 6.86, 22.7], [2.29, 4.57, 22.7], [-0.09, 4.5, 24.94], [2.01, 6.7, 24.91], [2.39, 6.63, 27.25], [-0.04, 6.56, 28.29], [2.23, 4.5, 26.6], [-0.01, 9.14, 6.95], [-2.29, 2.29, 6.73], [-2.29, 2.29, 8.98], [-0.0, 11.42, 9.03], [2.28, 9.15, 9.03], [-0.0, 9.14, 11.32], [-2.29, 2.28, 11.27], [-2.29, 2.29, 13.56], [0.0, 11.43, 13.56], [2.29, 9.15, 13.56], [0.0, 9.15, 15.84], [-2.29, 2.29, 15.84], [-2.29, 2.29, 18.13], [0.0, 11.43, 18.13], [2.29, 9.15, 18.13], [0.0, 9.15, 20.42], [-2.29, 2.29, 20.42], [-2.29, 2.29, 22.7], [0.0, 11.43, 22.7], [2.29, 9.15, 22.7], [0.12, 9.22, 24.9], [-2.29, 2.32, 24.99], [-2.31, 2.04, 27.46], [-0.35, 11.57, 26.61], [2.31, 8.7, 26.76], [3.43, 7.67, 43.71], [0.0, 0.81, 42.79], [2.86, 9.38, 40.64], [-4.0, 12.82, 40.65], [3.44, 7.67, 38.5], [0.01, 0.81, 37.64], [3.44, 7.67, 35.68], [0.01, 0.81, 34.82], [2.87, 9.39, 32.67], [-3.98, 12.83, 32.65], [3.44, 7.74, 30.5], [-0.05, 0.84, 29.6], [1.15, 3.1, 43.71], [2.29, 5.39, 42.79], [0.57, 4.81, 40.64], [-6.28, 8.24, 40.65], [1.15, 3.1, 38.5], [2.29, 5.38, 37.64], [1.15, 3.1, 35.68], [2.29, 5.39, 34.82], [0.57, 4.82, 32.64], [-6.28, 8.25, 32.62], [1.06, 3.09, 30.49], [2.32, 5.46, 29.58], [-4.57, 8.82, 43.71], [-3.42, 11.1, 42.79], [-5.14, 10.53, 40.64], [-2.85, 9.39, 40.65], [-4.57, 8.81, 38.5], [-3.42, 11.1, 37.64], [-4.57, 8.81, 35.68], [-3.42, 11.1, 34.82], [-5.13, 10.53, 32.64], [-2.85, 9.39, 32.62], [-4.57, 8.86, 30.32], [-3.44, 11.15, 29.62], [-1.14, 9.96, 43.71], [-4.57, 3.1, 42.79], [-1.71, 11.67, 40.64], [0.58, 10.53, 40.65], [-1.14, 9.96, 38.5], [-4.57, 3.1, 37.64], [-1.14, 9.96, 35.68], [-4.57, 3.1, 34.82], [-1.71, 11.67, 32.64], [0.57, 10.52, 32.66], [-1.08, 9.95, 30.38], [-4.57, 3.04, 29.63], [-6.85, 4.24, 43.71], [-5.71, 6.53, 42.79], [-7.43, 5.95, 40.64], [-5.14, 4.81, 40.65], [-6.85, 4.24, 38.5], [-5.71, 6.53, 37.64], [-6.85, 4.24, 35.68], [-5.71, 6.53, 34.82], [-7.42, 5.95, 32.64], [-5.14, 4.82, 32.61], [-6.86, 4.25, 30.38], [-5.85, 6.62, 29.57], [-3.43, 5.39, 43.71], [-2.28, 7.67, 42.79], [-4.0, 7.1, 40.64], [-1.71, 5.96, 40.65], [-3.42, 5.38, 38.5], [-2.28, 7.67, 37.64], [-3.42, 5.39, 35.68], [-2.28, 7.67, 34.82], [-4.0, 7.09, 32.59], [-1.71, 5.95, 32.61], [-3.42, 5.27, 30.32], [-2.3, 7.61, 29.72], [0.0, 6.53, 43.71], [1.15, 8.82, 42.79], [-0.57, 8.24, 40.64], [1.72, 7.1, 40.65], [0.01, 6.53, 38.5], [1.15, 8.81, 37.64], [0.01, 6.53, 35.68], [1.15, 8.82, 34.82], [-0.56, 8.23, 32.63], [1.72, 7.1, 32.65], [0.03, 6.52, 30.38], [1.26, 8.8, 29.65], [-2.28, 1.96, 43.71], [-1.14, 4.24, 42.79], [-2.86, 3.67, 40.64], [-0.57, 2.53, 40.65], [-2.28, 1.95, 38.5], [-1.14, 4.24, 37.64], [-2.28, 1.96, 35.68], [-1.14, 4.24, 34.82], [-2.86, 3.67, 32.64], [-0.57, 2.53, 32.66], [-2.29, 1.95, 30.44], [-1.08, 4.17, 29.57]], "largest_force_eV_per_A": 0.022}, "notes_on_the_results": {"warnings": ["The Fermi level has reached r²SCAN's own conduction band, whose carriers hold it back, so the barriers are less sure. The edges are read just behind the relaxed atoms.", "ZrSiS has few states at its Fermi level, which its faces, strain or doping can therefore move, and it's calculated without spin–orbit coupling.", "The joined cell has rearranged, moving an atom of F in CsHgF₃ by 2.2 Å, and another search could end elsewhere.", "The crystals have begun to react or mix, and the values include that. These atoms have lost at least half of their shortest bonds to their own crystal, and are bonded to the other: 2 F of CsHgF₃ (from Hg to Zr)."]}, "run_times": ["structure search with the learned potential PET-MAD and D3 (221 atoms): 547 s on 16 vCPUs (Intel Xeon).", "r²SCAN+rVV10 potentials and edges of a bulk crystal in our DFT code (5 atoms): 5 s on 16 vCPUs (AMD EPYC).", "HSE06 band edges of a bulk crystal in our DFT code (5 atoms): 5 s on 16 vCPUs (AMD EPYC).", "r²SCAN+rVV10 relaxation of a slab in our DFT code, 5 runs (96 to 221 atoms): 86 to 614 s each on 16 vCPUs (Intel Xeon).", "r²SCAN+rVV10 single point of a slab in our DFT code, 2 runs (221 atoms): 363 to 462 s each on 60 vCPUs (AMD EPYC, Intel Xeon).", "r²SCAN+rVV10 single point of a slab in our DFT code, 3 runs (96 to 125 atoms): 46 to 349 s each on 16 vCPUs (Intel Xeon)."]}